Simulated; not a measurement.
{"series": "Single impacts of Ar at 50 eV on α-quartz SiO₂(0001) with 9.7 geminal silanols per nm², after adding 2.8 HF per nm², along the normal", "what_changes": "the aim", "about": "These values are gathered from the members' own records, and the series may have further members that aren't given here. A pair of members is compared in the methods that have both. The methods disagree on it if two put it in opposite orders, each by more than any stated margin, and it's otherwise too close to tell if one is within that margin. Signs are counted likewise. A percentage is null where the mean size is within the margin. Agreement between methods doesn't show that they're right.", "quantities": [{"quantity": "the projectile's greatest depth beneath the host's highest atom, in Å", "methods_and_checks": ["Each value is from one trajectory of a neutral atom into a slab at rest, by Born–Oppenheimer dynamics in VASP in the functional that is named. It hasn't been checked against measurements."], "members": [{"member": "a point 0.1 Å from the highest Si atom", "note": "Its own record lists a doubt.", "r²SCAN": 0.11}, {"member": "point 1 of an evenly scattered sequence", "note": "Its own record lists a doubt.", "r²SCAN": 1.6}]}, {"quantity": "the greatest kinetic energy of any of the slab's atoms, in eV", "methods_and_checks": ["Each value is from one trajectory of a neutral atom into a slab at rest, by Born–Oppenheimer dynamics in VASP in the functional that is named. It hasn't been checked against measurements."], "members": [{"member": "a point 0.1 Å from the highest Si atom", "note": "Its own record lists a doubt.", "r²SCAN": 12.9}, {"member": "point 1 of an evenly scattered sequence", "note": "Its own record lists a doubt.", "r²SCAN": 21.16}]}, {"quantity": "the potential energy at the step with the greatest force on the projectile, in eV", "methods_and_checks": ["Single points in VASP on structures from one r²SCAN trajectory for each member, counted from the slab at rest and the projectile far away. All the methods share those structures, and what an impact leaves is partly chance, so their agreement doesn't make a jump between members a trend. No such energy has been checked against a measurement."], "members": [{"member": "a point 0.1 Å from the highest Si atom", "note": "Its own record lists a doubt.", "r²SCAN": 20.65, "r²SCAN+rVV10": 20.47, "PBEsol": 19.99, "RPBE": 21.46}, {"member": "point 1 of an evenly scattered sequence", "note": "Its own record lists a doubt.", "r²SCAN": 17.77, "r²SCAN+rVV10": 17.6, "PBEsol": 16.99, "RPBE": 18.41}], "agreement": {"margin": 0.2, "all methods": {"on_each_member's_sign": {"agree": 2, "disagree": 0}, "on_each_pair's_order": {"agree": 1, "disagree": 0}}, "r²SCAN+rVV10 against r²SCAN": {"on_each_member's_sign": {"agree": 2, "disagree": 0}, "on_each_pair's_order": {"agree": 1, "disagree": 0}, "mean_difference": -0.175, "mean_absolute_difference_as_percent_of_the_mean_size": 0.9, "mean_absolute_difference_in_changes_between_members_as_percent_of_their_mean_size": 0.3}, "PBEsol against r²SCAN": {"on_each_member's_sign": {"agree": 2, "disagree": 0}, "on_each_pair's_order": {"agree": 1, "disagree": 0}, "mean_difference": -0.72, "mean_absolute_difference_as_percent_of_the_mean_size": 3.7, "mean_absolute_difference_in_changes_between_members_as_percent_of_their_mean_size": 4.2}, "RPBE against r²SCAN": {"on_each_member's_sign": {"agree": 2, "disagree": 0}, "on_each_pair's_order": {"agree": 1, "disagree": 0}, "mean_difference": 0.725, "mean_absolute_difference_as_percent_of_the_mean_size": 3.8, "mean_absolute_difference_in_changes_between_members_as_percent_of_their_mean_size": 5.9}}}, {"quantity": "the lasting energy of the relaxed slab and of all that left it, in eV", "methods_and_checks": ["Single points in VASP on structures from one r²SCAN trajectory for each member, counted from the slab at rest and the projectile far away. All the methods share those structures, and what an impact leaves is partly chance, so their agreement doesn't make a jump between members a trend. No such energy has been checked against a measurement. The periodic cells are small, which can change what leaves and the damage. Such cells were tested against much larger ones with Ar, on a learned potential. Where either cell lost an atom off its top, both lost as many in about 70%. The counts of broken bonds differed by 28% of their mean. Bonds are judged by distance."], "members": [{"member": "a point 0.1 Å from the highest Si atom", "note": "Its own record lists a doubt.", "r²SCAN": 6.86, "r²SCAN+rVV10": 6.87, "PBEsol": 6.64, "RPBE": 6.88}, {"member": "point 1 of an evenly scattered sequence", "note": "Its own record lists a doubt.", "r²SCAN": 2.34, "r²SCAN+rVV10": 2.35, "PBEsol": 2.71, "RPBE": 2.31}], "agreement": {"margin": 0.3, "all methods": {"on_each_member's_sign": {"agree": 2, "disagree": 0}, "on_each_pair's_order": {"agree": 1, "disagree": 0}}, "r²SCAN+rVV10 against r²SCAN": {"on_each_member's_sign": {"agree": 2, "disagree": 0}, "on_each_pair's_order": {"agree": 1, "disagree": 0}, "mean_difference": 0.01, "mean_absolute_difference_as_percent_of_the_mean_size": 0.2, "mean_absolute_difference_in_changes_between_members_as_percent_of_their_mean_size": 0.0}, "PBEsol against r²SCAN": {"on_each_member's_sign": {"agree": 2, "disagree": 0}, "on_each_pair's_order": {"agree": 1, "disagree": 0}, "mean_difference": 0.075, "mean_absolute_difference_as_percent_of_the_mean_size": 6.4, "mean_absolute_difference_in_changes_between_members_as_percent_of_their_mean_size": 13.1}, "RPBE against r²SCAN": {"on_each_member's_sign": {"agree": 2, "disagree": 0}, "on_each_pair's_order": {"agree": 1, "disagree": 0}, "mean_difference": -0.005, "mean_absolute_difference_as_percent_of_the_mean_size": 0.5, "mean_absolute_difference_in_changes_between_members_as_percent_of_their_mean_size": 1.1}}}]}